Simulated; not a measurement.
{"series": "Adsorption of Ru(EtCp)2 on hydroxylated (0001) faces of semiconductors", "what_changes": "the compound", "about": "These values are gathered from the members' own records, and the series may have further members that aren't given here. A pair of members is compared in the methods that have both. The methods disagree on it if two put it in opposite orders, each by more than any stated margin, and it's otherwise too close to tell if one is within that margin. Signs are counted likewise. A percentage is null where the mean size is within the margin. Agreement between methods doesn't show that they're right.", "quantities": [{"quantity": "adsorption energy, in eV", "methods_and_checks": ["Plane-wave PAW DFT, with one adsorbate in a periodic slab's cell. A learned potential proposed the poses, r²SCAN+rVV10 relaxed the best, and the other functionals took its lowest structure, which they relaxed again on metals and left as it was elsewhere, so another form may be lower in them. Each value is for the lowest structure found in which the adsorbate stays whole, counted from the clean slab and the free adsorbate, and is negative for binding. A member that reacted in every start, or in effect in its lowest structure, is missing. Reactions weren't searched for and no barrier was calculated, so a member with no remark on a lower product may be only metastable too. Members can also differ in their cell, as each one's coverage shows, and unlike surfaces in their slab's thickness and in how fully they're ended."], "members": [{"member": "4H-SiC(0001), with one OH on each top Si atom", "note": "1.0 per nm²; no bond to the surface; without the slab its periodic images attract it by 0.07 eV in r²SCAN+rVV10; its class is unchecked against measurements", "r²SCAN+rVV10": -0.79, "rev-vdW-DF2": -0.66, "RPBE-D3": -0.73, "HSE06-D3": -0.8, "ωB97M-V": -0.89}, {"member": "GaN(0001), with OH on three in four of the top Ga atoms and H₂O on the rest", "note": "1.0 per nm²; no bond to the surface; counted from a metastable form of the clean slab; its class is unchecked against measurements", "r²SCAN+rVV10": -0.85, "rev-vdW-DF2": -0.7, "RPBE-D3": -0.76, "HSE06-D3": -0.87, "ωB97M-V": -0.89}, {"member": "hydroxylated wurtzite ZnO(0001), with 5.6 bridging OH per nm²", "note": "0.9 per nm²; no bond to the surface; its class is unchecked against measurements", "r²SCAN+rVV10": -1.16, "rev-vdW-DF2": -0.86, "RPBE-D3": -1.22, "HSE06-D3": -1.17, "ωB97M-V": -1.19}], "agreement": {"margin": 0.05, "all methods": {"on_each_member's_sign": {"agree": 3, "disagree": 0}, "on_each_pair's_order": {"agree": 2, "disagree": 0, "too_close_to_tell": 1}}, "rev-vdW-DF2 against r²SCAN+rVV10": {"on_each_member's_sign": {"agree": 3, "disagree": 0}, "on_each_pair's_order": {"agree": 2, "disagree": 0, "too_close_to_tell": 1}, "mean_difference": 0.193, "mean_absolute_difference_as_percent_of_the_mean_size": 20.7, "mean_absolute_difference_in_changes_between_members_as_percent_of_their_mean_size": 45.9}, "RPBE-D3 against r²SCAN+rVV10": {"on_each_member's_sign": {"agree": 3, "disagree": 0}, "on_each_pair's_order": {"agree": 2, "disagree": 0, "too_close_to_tell": 1}, "mean_difference": 0.03, "mean_absolute_difference_as_percent_of_the_mean_size": 7.5, "mean_absolute_difference_in_changes_between_members_as_percent_of_their_mean_size": 40.5}, "HSE06-D3 against r²SCAN+rVV10": {"on_each_member's_sign": {"agree": 3, "disagree": 0}, "on_each_pair's_order": {"agree": 3, "disagree": 0}, "mean_difference": -0.0133, "mean_absolute_difference_as_percent_of_the_mean_size": 1.4, "mean_absolute_difference_in_changes_between_members_as_percent_of_their_mean_size": 2.7}, "ωB97M-V against r²SCAN+rVV10": {"on_each_member's_sign": {"agree": 3, "disagree": 0}, "on_each_pair's_order": {"agree": 2, "disagree": 0, "too_close_to_tell": 1}, "mean_difference": -0.0567, "mean_absolute_difference_as_percent_of_the_mean_size": 6.1, "mean_absolute_difference_in_changes_between_members_as_percent_of_their_mean_size": 18.9}}}]}